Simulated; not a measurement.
{"property": "energy of slip along a plane", "host": "Ag3Sn", "host_structure": "D0a", "slip": "slip by [0 1 0] on (2 0 1)", "series": ["The slip by [0 1 0] on (2 0 1) in D0a crystals", "Slip in D0a Ag3Sn"], "definition": "It's the generalised stacking-fault energy: the excess over the perfect crystal, for each unit of area, as the crystal above a plane slips on that below. Its highest value is the unstable fault energy, and isn't a dislocation's Peierls barrier. On the straight path the atoms and the cell relax only along the normal. Its second half mirrors its first. On the free path they also relax sideways, at right angles to the vector. No atom relaxes along the vector, and the plane keeps its smallest cell, so a lower route may exist. This slip was chosen for its wide gap and short vector, and needn't be one that the crystal uses. Where the plane has unlike gaps between its layers of atoms, the curve is for one of them, which the structure shows.", "method": "r²SCAN, with plane waves and PAW, in a leaning periodic cell of 64 atoms with no vacuum, and one slip plane in its 21 Å. The learned potential PET-MAD mapped 187 shifts, up to 1.7 Å to either side of the straight path, in each of 2 gaps between atomic planes, and chose the gap. Its lowest route gave the free path's starts. The plane waves faded out smoothly about a cutoff of 420 eV, with Gaussian smearing of 0.2 eV, and energies are taken to zero width. It was relaxed on 7×3×2 (generalised) k-points, and its energy is on 12×5×2 (generalised). The DFT code's search for lower electronic states ran on each final structure, on the coarser mesh, and included magnetic ones. PBEsol, RPBE and LDA repeated the highest points as single points on r²SCAN's structures, at 330, 330 and 330 eV. The structures were scaled by 0.988 for PBEsol, 1.025 for RPBE and 0.976 for LDA, which brings the pure host to that functional's own volume. There is no spin–orbit coupling, and no vibration or temperature. Neighbours are listed out to 3.60 Å, or to 1.22 times the nearest one's distance if that is more.", "known_errors": "The energy of slip hasn't been checked against measurements. Cells half as long again moved six curves' tops by 0.3% on average. A search on a wider grid, with about four times the points, found no lower unbroken path for any of 20 curves drawn at random.", "geometry_r2SCAN": {"vector_in_the_printed_cells_ang": [-4.806, 0.0, 0.0], "its_length_ang": 4.806, "gap_between_the_atomic_planes_ang": 1.701}, "straight_path": {"highest_energy_mJ_per_m2": {"r2SCAN": 728, "PBEsol": 864, "RPBE": 563, "LDA": 907}, "agreement": "The methods agree on the sign. They span 344, or 45% of their mean size.", "its_share_of_the_vector": 0.5, "steepest_slope_r2SCAN_GPa": 5.45, "curve_r2SCAN": {"share_of_the_vector": [0.062, 0.125, 0.188, 0.25, 0.312, 0.375, 0.438, 0.5], "energy_mJ_per_m2": [60.7, 199, 361, 515, 630, 690, 719, 728], "restoring_stress_GPa": [3.69, 5.21, 5.44, 4.74, 2.86, 1.4, 0.58, 0.0], "expansion_along_the_normal_ang": [0.02, 0.08, 0.18, 0.32, 0.54, 0.71, 0.8, 0.82], "shortest_distance_across_the_plane_ang": ["Ag–Sn 2.79", "Ag–Sn 2.72", "Sn–Ag 2.69", "Ag–Sn 2.69", "Sn–Ag 2.70", "Sn–Ag 2.72", "Sn–Ag 2.72", "Sn–Ag 2.73"]}, "at_the_highest_point_r2SCAN": {"on_the_coarser_mesh_mJ_per_m2": 748, "nearest_inequivalent_atoms": [{"element": "Ag", "height_ang": -2.09, "neighbours_ang": "2 Ag at 2.887, 2 Ag at 2.918, 1 Ag at 2.956, 2 Sn at 3.012, 1 Sn at 3.034, 1 Ag at 3.043, 1 Ag at 3.056", "bader_charge_e": -0.04}, {"element": "Sn", "height_ang": -1.97, "neighbours_ang": "2 Ag at 2.888, 2 Ag at 2.918, 1 Ag at 2.983, 1 Ag at 3.034, 1 Ag at 3.088, 2 Ag at 3.113, 1 Ag at 3.133", "bader_charge_e": 0.23}, {"element": "Ag", "height_ang": -1.45, "neighbours_ang": "1 Sn at 2.726, 1 Sn at 2.864, 2 Ag at 2.887, 1 Ag at 2.893, 2 Ag at 2.907, 1 Ag at 2.957, 1 Sn at 3.036", "bader_charge_e": -0.16}, {"element": "Ag", "height_ang": -1.44, "neighbours_ang": "1 Ag at 2.809, 1 Ag at 2.853, 2 Sn at 2.888, 2 Ag at 2.892, 1 Ag at 2.932, 1 Sn at 2.985, 1 Ag at 3.052", "bader_charge_e": -0.1}, {"element": "Ag", "height_ang": -1.37, "neighbours_ang": "1 Ag at 2.809, 2 Ag at 2.918, 2 Sn at 2.918, 1 Sn at 2.942, 1 Ag at 2.957, 1 Ag at 3.007, 1 Ag at 3.052", "bader_charge_e": -0.08}, {"element": "Sn", "height_ang": -1.28, "neighbours_ang": "1 Ag at 2.726, 2 Ag at 2.952, 2 Ag at 2.976, 1 Ag at 2.985, 3 Ag at 3.036", "bader_charge_e": 0.24}], "cell_ang": [[4.806, 0.0, 0.0], [0.0, 12.02, 0.0], [-2.403, 0.086, 21.691]], "atoms_ang": ["Ag 2.403 6.057 0.918", "Sn 2.403 0.024 0.923", "Ag 2.403 9.013 0.946", "Ag 2.403 3.005 0.939", "Ag 0.000 1.534 1.769", "Ag 0.000 7.547 1.785", "Sn 0.000 4.515 1.794", "Ag 0.000 10.503 1.806", "Ag 2.403 1.560 3.521", "Sn 2.403 7.548 3.543", "Ag 2.403 4.516 3.545", "Ag 2.403 10.528 3.562", "Ag 0.000 9.058 4.373", "Ag 0.000 3.050 4.373", "Sn 0.000 0.018 4.408", "Ag 0.000 6.006 4.422", "Ag 2.403 9.083 6.173", "Sn 2.403 3.051 6.130", "Ag 2.403 12.039 6.210", "Ag 2.403 6.032 6.171", "Ag 0.000 4.561 6.992", "Ag 0.000 10.573 6.951", "Sn 0.000 7.542 6.996", "Ag 0.000 1.509 7.004", "Ag 2.403 4.586 8.783", "Sn 2.403 10.574 8.929", "Ag 2.403 7.542 8.813", "Ag 2.403 1.535 8.812", "Ag 0.000 0.064 9.464", "Ag 0.000 6.077 9.457", "Sn 0.000 3.045 9.622", "Ag 0.000 9.032 9.533", "Ag 0.000 0.090 12.272", "Sn 0.000 6.077 12.183", "Ag 0.000 3.045 12.349", "Ag 0.000 9.058 12.341", "Ag 2.403 7.587 12.993", "Ag 2.403 1.580 12.992", "Sn 2.403 10.568 12.876", "Ag 2.403 4.536 13.022", "Ag 0.000 7.613 14.801", "Sn 0.000 1.580 14.809", "Ag 0.000 10.569 14.855", "Ag 0.000 4.561 14.813", "Ag 2.403 3.090 15.634", "Ag 2.403 9.103 15.595", "Sn 2.403 6.071 15.675", "Ag 2.403 12.059 15.632", "Ag 0.000 3.116 17.383", "Sn 0.000 9.104 17.397", "Ag 0.000 6.072 17.432", "Ag 0.000 12.084 17.432", "Ag 2.403 10.614 18.243", "Ag 2.403 4.606 18.260", "Sn 2.403 1.575 18.262", "Ag 2.403 7.562 18.284", "Ag 0.000 10.639 19.999", "Sn 0.000 4.607 20.011", "Ag 0.000 1.575 20.020", "Ag 0.000 7.588 20.037", "Ag 2.403 6.117 20.866", "Ag 2.403 0.109 20.859", "Sn 2.403 9.098 20.882", "Ag 2.403 3.065 20.887"]}}, "free_path": "It leapt 1.2 Å sideways between two points, past a ridge that wasn't calculated, so it gives no barrier.", "perfect_crystal_r2SCAN": {"space_group": "Pmmn (59)", "unstrained_cell_to_which_the_indices_refer": {"a_ang": 6.031, "b_ang": 4.806, "c_ang": 5.199, "alpha": 90.0, "beta": 90.0, "gamma": 90.0}, "bulk_modulus_at_fixed_shape_and_sites_GPa": 89, "atoms": [{"element": "Ag", "neighbours_ang": "2 Ag at 2.956, 4 Ag at 2.962, 2 Sn at 2.992, 2 Sn at 3.016, 2 Ag at 3.052", "bader_charge_e": -0.07}, {"element": "Sn", "neighbours_ang": "4 Ag at 2.967, 2 Ag at 2.981, 2 Ag at 2.992, 2 Ag at 3.016, 2 Ag at 3.032", "bader_charge_e": 0.24}, {"element": "Ag", "neighbours_ang": "2 Ag at 2.942, 1 Ag at 2.956, 2 Ag at 2.962, 2 Sn at 2.967, 1 Sn at 2.981, 1 Ag at 3.011, 1 Ag at 3.021, 1 Sn at 3.032, 1 Ag at 3.052", "bader_charge_e": -0.08}]}, "run_times": ["r²SCAN relaxation of the perfect crystal, in the DFT code (8 atoms): 128 s on 8 vCPUs (AMD EPYC).", "a search of paths of slip on the learned potential PET-MAD (40 atoms): 190 s on 16 vCPUs (AMD EPYC).", "r²SCAN single points of the perfect crystal, in the DFT code (64 atoms): 457 s on 8 vCPUs (AMD EPYC).", "r²SCAN relaxations and single points along a slip, in the DFT code, 24 runs (64 atoms): 691 to 3,322 s each on 16 vCPUs (AMD EPYC, Intel Xeon).", "PBEsol search for the perfect crystal's volume, in the DFT code (8 atoms): 130 s on 8 vCPUs (Intel Xeon).", "PBEsol single points on r²SCAN's structures, in the DFT code (64 atoms): 993 s on 16 vCPUs (Intel Xeon).", "RPBE search for the perfect crystal's volume, in the DFT code (8 atoms): 68 s on 8 vCPUs (AMD EPYC).", "RPBE single points on r²SCAN's structures, in the DFT code (64 atoms): 839 s on 16 vCPUs (Intel Xeon).", "LDA search for the perfect crystal's volume, in the DFT code (8 atoms): 42 s on 8 vCPUs (AMD EPYC).", "LDA single points on r²SCAN's structures, in the DFT code (64 atoms): 846 s on 16 vCPUs (Intel Xeon)."]}